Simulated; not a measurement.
{"property": "how strain changes a point defect's energies", "host": "zinc-blende GaP", "formula": "GaP", "defect": "Mg on a site of Ga paired with Si on a site of Ga", "symbol": "Mg_Ga–Si_Ga", "method": "Plane-wave PAW DFT, in a supercell of 256 sites with one k-point away from Γ, Gaussian smearing of 0.01 eV and no symmetry, at 0 K and without vibrations, dispersion or spin–orbit coupling. Each charge starts from its own lowest site, structure and spin, which a search of many sites, rebonded shapes and random moves had found in r²SCAN and HSE06, without strain and with an older build. HSE06 relaxed the atoms to 0.005 eV/Å without strain, and to 0.01 at each strain of the series. DD-r²SCAN and r²SCAN each moved the atoms again, without strain. Each method has its own lattice and elastic constants, and its cutoff's middle is 390 eV in HSE06, 450 eV in DD-r²SCAN and 450 eV in r²SCAN. DD-r²SCAN is a dielectric-dependent global hybrid on r²SCAN, whose 10.7% of exact exchange is the inverse of r²SCAN's optical permittivity. G₀W₀ gives only the slope of the host's gap, on r²SCAN's orbitals and lattice and among 6×6×6 k-points. Each relaxed cell was searched for lower electronic states. A strained one starts from the unstrained structure and magnetic order, so another form may come lower under strain. Dipoles come from the stress less the perfect supercell's, averaged over the defect's own symmetry.", "known_error": "Against measurements, and as a share of their mean size, HSE06 missed the volumes of 12 dopants in Si, Ge, GaAs and diamond by 20% on average, the pressure shifts of 16 levels in Si, Ge, GaAs and InP by 19%, and the traceless dipoles of 6 defects in Si and diamond by 26%, with every clear sign right. Most of those levels' shifts are largely the band's own. No other host was checked, and so no oxide or nitride.", "definitions": "Strain and stress are positive in tension. The conventional cell's a lies along x and its b in the plane of x and y, and tensors are listed as xx, yy, zz, yz, xz and xy. The elastic dipole is minus the formation energy's slope in the strain, with the atoms' chemical potentials fixed. The relaxation volume is that energy's slope in the pressure, where 1 Å³ is 6.24 meV/GPa. It's the crystal's change of volume at a fixed number of sites. An atom's listed neighbours are only its nearest, and may leave out bonds that are over about a tenth longer. Under biaxial strain the crystal is a film on the named plane with a free face, and under uniaxial stress a bar along the named direction with free sides, both by linear elasticity. Slopes are for the printed orientation under each equivalent plane or direction. The series takes at each sign the one that lowers the energy most, as if the defect could turn.", "notes": [], "host_crystal": {"space_group": "F-43m", "a_b_c_Å": {"HSE06": [5.465, 5.465, 5.465], "DD-r²SCAN": [5.444, 5.444, 5.444], "r²SCAN": [5.452, 5.452, 5.452]}, "volume_per_atom_Å3": {"HSE06": 20.4, "DD-r²SCAN": 20.17, "r²SCAN": 20.26}, "bulk_modulus_GPa": {"HSE06": 88, "DD-r²SCAN": 91, "r²SCAN": 88}, "elastic_constants_in_HSE06_GPa": {"C11": 142, "C12": 61, "C44": 72}, "band_gap_eV": {"HSE06": 2.27, "DD-r²SCAN": 2.35, "r²SCAN": 1.85}, "gap_under_pressure_meV_per_GPa": {"HSE06": -20.1, "DD-r²SCAN": -17.8, "r²SCAN": -19.1, "G₀W₀": -13.3}}, "states": [{"charge": 0, "net_spin_μB": 0, "structure_in_HSE06": {"point_group_within_0.04_Å": "m", "in_words": "One Si has 4 P at 2.24 to 2.29 Å, and lies on a site of Ga, which in the perfect crystal has 4 neighbours at a mean 2.37 Å. One Mg has 4 P at 2.46 to 2.50 Å, and lies on a site of Ga, which in the perfect crystal has 4 neighbours at a mean 2.37 Å.", "nearest_atoms_Å": ["Si 0.02 1.38 -1.37", "Mg -0.02 -1.38 1.37", "P 1.36 0.10 -0.10", "P 1.31 2.70 -2.70", "P -1.32 2.67 -0.04", "P -1.32 0.04 -2.67", "P -1.42 -2.81 -0.04", "P -1.42 0.04 2.81", "P 1.41 -2.79 2.79"]}, "Bader_charges_and_volumes_in_HSE06": "Si +2.06 e and 9.3 Å³; Mg +1.59 e and 6.4 Å³; the perfect host's Ga +0.97 e and 14.6 Å³; the perfect host's P -0.97 e and 26.2 Å³", "elastic_dipole_eV": {"HSE06": [1.0, 1.7, 1.7, -0.3, 0.1, -0.1], "DD-r²SCAN": [1.4, 2.1, 2.1, -0.3, 0.1, -0.1], "r²SCAN": [1.4, 2.1, 2.1, -0.3, 0.1, -0.1]}, "relaxation_volume_Å3": {"HSE06": 2.6, "DD-r²SCAN": 3.4, "r²SCAN": 3.5}, "slopes_of_the_formation_energy": {"meV_per_%_of_biaxial_strain": {"(0 0 1), (0 1 0)": {"HSE06": -12, "DD-r²SCAN": -17, "r²SCAN": -17}, "(1 0 0)": {"HSE06": -25, "DD-r²SCAN": -31, "r²SCAN": -30}}, "meV_per_%_of_strain_under_uniaxial_stress": {"[1 1 0], [1 0 -1]": {"HSE06": -5, "DD-r²SCAN": -7, "r²SCAN": -7}, "[1 -1 0], [1 0 1]": {"HSE06": -7, "DD-r²SCAN": -10, "r²SCAN": -10}, "[0 1 1]": {"HSE06": -10, "DD-r²SCAN": -12, "r²SCAN": -12}, "[0 1 -1]": {"HSE06": -15, "DD-r²SCAN": -18, "r²SCAN": -18}}}}], "agreement_of_the_methods": "Each of the defect's volumes and slopes has 3 methods. Of the 6 that aren't close to zero, they agree on every sign, and their range is a median 23% of the largest size.", "series_in_HSE06": {"hydrostatic_pressure": {"volume_change_%": [-1.5, 0.0, 1.5], "pressure_GPa": [1.36, 0.0, -1.27], "band_gap_eV": [2.246, 2.271, 2.295], "charge_0": {"change_in_formation_energy_meV": [21, 0, -22], "mean_distance_from_Si_to_its_4_nearest_P_Å": [2.268, 2.278, 2.288], "mean_distance_from_Mg_to_its_4_nearest_P_Å": [2.456, 2.47, 2.484]}}, "biaxial_strain_on_(0 0 1)_unless_another_is_named": {"strain_%": [-2.0, -1.0, 0.0, 1.0, 2.0], "stress_GPa": [-3.21, -1.55, 0.0, 1.46, 2.82], "volume_change_per_unit_strain": 1.14, "band_gap_eV": [2.046, 2.16, 2.271, 2.114, 1.959], "charge_0": {"plane": ["(0 0 1)", "(0 0 1)", null, "(1 0 0)", "(1 0 0)"], "change_in_formation_energy_meV": [14, 10, 0, -28, -59], "mean_distance_from_Si_to_its_4_nearest_P_Å": [2.262, 2.27, 2.278, 2.285, 2.292], "mean_distance_from_Mg_to_its_4_nearest_P_Å": [2.45, 2.46, 2.47, 2.481, 2.493]}}, "uniaxial_stress_along_[1 1 0]_unless_another_is_named": {"strain_%": [-1.0, 0.0, 1.0], "stress_GPa": [-1.5, 0.0, 1.44], "volume_change_per_unit_strain": 0.56, "band_gap_eV": [2.175, 2.271, 2.183], "charge_0": {"direction": ["[1 1 0]", null, "[0 1 -1]"], "change_in_formation_energy_meV": [3, 0, -16], "mean_distance_from_Si_to_its_4_nearest_P_Å": [2.274, 2.278, 2.281], "mean_distance_from_Mg_to_its_4_nearest_P_Å": [2.465, 2.47, 2.476]}}}, "run_times": ["HSE06 relaxation and search for lower states of the perfect supercell, in the DFT code (256 atoms): 56 s on one H200.", "HSE06 relaxation and search for lower states, in the DFT code (256 atoms): 62 s on one H100.", "HSE06 relaxations and searches for lower states under strain of the perfect supercell, in the DFT code, 4 runs (256 atoms): 99 to 171 s each on one H200.", "HSE06 relaxations and searches for lower states under strain of the perfect supercell, in the DFT code (256 atoms): 179 s on one H100.", "HSE06 relaxations and searches for lower states under strain, in the DFT code (256 atoms): 441 s on one H100.", "DD-r²SCAN relaxation and search for lower states of the perfect supercell, in the DFT code (256 atoms): 72 s on one H100.", "DD-r²SCAN relaxation and search for lower states, in the DFT code (256 atoms): 85 s on one H100.", "r²SCAN relaxation and search for lower states of the perfect supercell, in the DFT code (256 atoms): 176 s on 32 vCPUs (AMD EPYC).", "r²SCAN relaxation and search for lower states, in the DFT code (256 atoms): 271 s on 32 vCPUs (AMD EPYC 9755)."]}